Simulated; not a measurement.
{"material": "P4₃2₁2 Cu₂S(101) on Cmc2₁ Sr₂Nb₂O₇(010)", "family": "junctions of semiconductors and insulators", "design": {"substrate": "Sr2Nb2O7", "film": "Cu2S", "fit": 1}, "method": "One abrupt interface between two stoichiometric slabs in vacuum, at 0 K, with the film strained to the substrate. Indices are on the axes of each space group's standard setting. Each crystal was relaxed beforehand in r²SCAN+rVV10 in VASP. The learned potential PET-MAD ranked its faces and endings, and with D3 chose the arrangement, and but for magnetic metals and some other magnets set the film's thinning and inner displacements and each slab's far face, which DFT holds as they are. r²SCAN+rVV10 in our DFT code (PAW, 480 eV, dipole correction) relaxed up to 6 Å on each side of the interface, and the same atoms of each slab alone, for up to three pairs of endings. The values are those of the pair with the highest work of separation less the cost of its two cuts, which is the potential's less what the bare slabs gain in DFT. Band edges are those of the unstrained bulk crystals in HSE06, plus any spin–orbit shift from r²SCAN in VASP, lined up by the atoms' potentials in each slab's middle, and followed to the interface along any field there.", "check_against_measurements": {"summary": "The valence offsets were compared with published measurements on 103 pairs, whatever face was measured, and the conduction offsets on 40, many of them derived from measured gaps. They were 0.91 and 0.93 eV off (root mean square). Half of the valence offsets were within 0.38 eV, but 19 missed by over 1 eV, and the worst by 3.9 eV. Sorted afterwards, those with a face that is said to be made neutral by a partly filled plane, or with a warning of a field, did no better than predicting no change, and those with a gap of over 6 eV were about 1.2 eV off. The work and the dipole are unchecked. About a fifth of the library was added after this comparison: most of its magnets, ordered alloys and semimetals, every crystal of over 24 atoms, and those with Pr, Nd or a noble gas.", "properties": {"valence offset": {"bar": "missed, with a mean error in a change of 0.92 eV, against a bar of 0.35 and 1.76 for predicting no change", "least_change_taken_as_resolved": "0.95 eV"}, "conduction offset": {"bar": "missed, with a mean error in a change of 0.70 eV, against a bar of 0.35 and 1.42 for predicting no change", "least_change_taken_as_resolved": "0.95 eV"}}}, "known_limit": "Our DFT code often warns that a k-mesh, which is shifted off Γ, lacks the crystal's symmetry. For 107 bulk crystals with that warning, the HSE06 gaps were within 0.1 eV of VASP's. Its effect on the slabs is untested.", "warnings": ["Nothing tests how far the two crystals would react in time, or whether this interface could be grown. Other faces, endings or oxygen contents can give very different values."], "caution": "Some of these results are doubtful; see the notes after them.", "substrate": {"formula": "Sr2Nb2O7", "space_group": "Cmc2_1", "lattice_lengths_A": [3.961, 26.652, 5.713], "face": "(010)", "cells_in_the_ending": 1, "outer_planes_before_relaxing": "SrO, O at 0.4 Å, Nb at 1.4 Å, O at 1.7 Å", "on_the_relaxed_bare_face": "each element's outermost atom lies at a depth of 0.0 Å for O, 0.7 Å for Sr and 1.3 Å for Nb", "hse06_gap_eV": 4.05, "r2scan_rvv10_gap_without_spin_orbit_coupling_eV": 3.18, "spin_orbit_coupling_included": true, "bare_ionisation_energy_eV": 7.7, "bare_electron_affinity_eV": 3.65}, "film": {"formula": "Cu2S", "space_group": "P4_32_12", "lattice_lengths_A": [3.968, 3.968, 11.116], "face": "(101)", "cells_in_the_ending": 1, "outer_planes_before_relaxing": "Cu, S at 0.9 Å, Cu at 1.2 Å, Cu₂ at 1.6 Å", "on_the_relaxed_bare_face": "each element's outermost atom lies at a depth of 0.0 Å for S and 0.3 Å for Cu", "note": "The lattice lengths are the unstrained crystal's, and the bare levels the strained film's.", "hse06_gap_eV": 1.32, "r2scan_rvv10_gap_without_spin_orbit_coupling_eV": 0.51, "spin_orbit_coupling_included": true, "bare_ionisation_energy_eV": 5.44, "bare_electron_affinity_eV": 4.12}, "fit": "1 cell of Cu₂S(101) on 2 of Sr₂Nb₂O₇(010), with [010] along [100], in 45.3 Å² and 160 atoms; the film is strained by −0.2% and −3.2% in the plane and +3.0% along its normal", "values": {"valence_offset_eV": 2.47, "conduction_offset_eV": -0.26, "work_of_separation_J_per_m2": 0.5, "shortest_distance_across_A": 2.01, "interface_dipole_eV": 0.21, "alignment": "straddling (type I), with the lower conduction edge in Cu₂S and the higher valence edge in Cu₂S"}, "standard_errors": {}, "definitions": {"valence_offset_eV": "The film's valence edge less the substrate's.", "conduction_offset_eV": "The film's conduction edge less the substrate's.", "work_of_separation_J_per_m2": "The energy to part the interface into two relaxed slabs, with the film still strained.", "shortest_distance_across_A": "The shortest distance between an atom of the substrate and one of the film.", "interface_dipole_eV": "How far joining raises the film's levels against the substrate's, from where a common vacuum level puts them."}, "search": ["the learned potential PET-MAD, with D3's dispersion, relaxed 32 placings, and has a work of separation of 0.53 J/m² for this one", "Sr₂Nb₂O₇ ends, before relaxing and in one cell of its face, in SrO, O at 0.4 Å, Nb at 1.4 Å, O at 1.7 Å", "Cu₂S ends, before relaxing and in one cell of its face, in Cu, S at 0.9 Å, Cu at 1.2 Å, Cu₂ at 1.6 Å", "Cu₂S is chiral, and the search may have laid it in either hand"], "other_endings": [], "bonding": "shortest distance across 2.01 Å (Cu–O, the film's atom first); contacts within 1.17 times their covalent radii and 0.7 Å of both atoms' shortest: Cu–O 2.2 per nm² at 2.01 Å, S–Sr 2.2 per nm² at 2.99 Å, Cu–Sr 2.2 per nm² at 3.52 Å", "structure": {"cell_A": [[3.961, 0.0, 0.0], [0.0, 11.426, 0.0], [0.0, 0.0, 64.0]], "symbols": "O Sr O Nb O O O Nb Sr O O O O Sr Nb O O O Nb O Sr O O Sr O Nb O O O Nb Sr O O O O Sr Nb O O O Nb O Sr O O Sr O Nb O O O Nb Sr O O O O Sr Nb O O O Nb O Sr O O Sr O Nb O O O Nb Sr O O O O Sr Nb O O O Nb O Sr O Cu S Cu Cu Cu S S Cu Cu Cu S Cu Cu S Cu Cu Cu S S Cu Cu Cu S Cu Cu S Cu Cu Cu S S Cu Cu Cu S Cu Cu S Cu Cu Cu S S Cu Cu Cu S Cu Cu S Cu Cu Cu S S Cu Cu Cu S Cu Cu S Cu Cu Cu S S Cu Cu Cu S Cu", "substrate_atoms": 88, "positions_from_the_learned_potential_A": [[0.0, 1.04, 7.58], [1.98, 2.41, 8.27], [0.0, 3.89, 7.95], [0.0, 5.46, 8.85], [1.98, 11.38, 9.23], [0.0, 1.75, 10.26], [0.0, 4.61, 10.8], [0.01, 2.88, 11.71], [1.99, 0.02, 11.86], [1.98, 2.99, 11.95], [0.0, 1.42, 13.05], [0.0, 4.28, 13.47], [1.98, 0.14, 14.57], [1.98, 2.87, 14.64], [0.0, 0.01, 14.82], [0.0, 1.74, 15.73], [0.0, 4.56, 16.24], [1.98, 2.88, 17.29], [0.0, 2.69, 17.59], [0.0, 1.18, 18.6], [1.98, 5.35, 18.76], [3.96, 3.9, 19.0], [1.98, 1.04, 20.85], [0.0, 2.5, 21.09], [1.98, 4.04, 21.25], [1.98, 5.55, 22.26], [0.0, 0.03, 22.56], [1.98, 1.7, 23.61], [1.98, 4.6, 24.12], [1.98, 2.86, 25.03], [3.96, 0.02, 25.21], [0.0, 3.0, 25.29], [1.98, 1.42, 26.38], [1.98, 4.28, 26.8], [0.0, 0.13, 27.9], [0.0, 2.85, 27.95], [1.98, 11.42, 28.15], [1.98, 1.75, 29.05], [1.98, 4.6, 29.56], [0.01, 2.8, 30.6], [1.98, 2.56, 30.96], [1.98, 1.03, 31.92], [3.96, 5.33, 31.3], [2.0, 3.92, 32.22], [0.0, 6.76, 7.58], [1.98, 8.12, 8.27], [0.0, 9.6, 7.95], [0.0, 11.17, 8.85], [1.98, 5.67, 9.23], [0.0, 7.46, 10.26], [0.0, 10.32, 10.8], [0.01, 8.59, 11.71], [1.99, 5.73, 11.86], [1.98, 8.71, 11.95], [0.0, 7.14, 13.05], [0.0, 9.99, 13.47], [1.98, 5.86, 14.57], [1.98, 8.59, 14.64], [0.0, 5.72, 14.82], [0.0, 7.45, 15.73], [0.0, 10.27, 16.24], [1.98, 8.6, 17.29], [0.0, 8.4, 17.59], [0.0, 6.89, 18.6], [1.98, 11.07, 18.76], [3.96, 9.61, 19.0], [1.98, 6.76, 20.85], [0.0, 8.21, 21.09], [1.98, 9.75, 21.25], [1.98, 11.26, 22.26], [0.0, 5.74, 22.56], [1.98, 7.41, 23.61], [1.98, 10.31, 24.12], [1.98, 8.58, 25.03], [3.96, 5.73, 25.21], [0.0, 8.71, 25.29], [1.98, 7.14, 26.38], [1.98, 9.99, 26.8], [3.96, 5.86, 27.92], [3.96, 8.62, 28.02], [1.99, 5.75, 28.11], [1.98, 7.46, 29.06], [1.98, 10.26, 29.56], [3.96, 8.62, 30.68], [1.98, 8.4, 31.01], [1.98, 6.78, 31.77], [3.95, 10.95, 32.24], [1.97, 9.58, 32.42], [3.91, 1.93, 56.13], [1.94, 0.97, 56.42], [2.07, 5.62, 55.08], [1.94, 3.16, 55.38], [3.08, 11.2, 54.99], [3.93, 4.46, 55.51], [1.58, 7.71, 54.64], [3.54, 8.62, 54.12], [1.18, 1.07, 54.09], [0.13, 5.96, 53.55], [0.15, 10.66, 53.16], [3.9, 3.28, 53.55], [2.15, 9.96, 52.41], [1.96, 2.52, 52.51], [2.07, 7.26, 52.48], [3.2, 0.8, 51.66], [1.38, 4.58, 51.74], [3.42, 5.69, 51.39], [1.75, 8.66, 50.61], [3.75, 9.76, 50.18], [1.08, 2.18, 50.43], [0.37, 7.06, 49.79], [3.78, 0.51, 49.49], [3.76, 4.35, 49.52], [1.78, 11.18, 48.66], [1.79, 3.57, 48.71], [2.35, 8.44, 48.41], [3.07, 1.92, 47.77], [1.78, 5.75, 48.03], [3.74, 6.84, 47.59], [1.75, 9.95, 46.77], [1.08, 3.47, 46.58], [3.75, 11.05, 46.33], [0.37, 8.35, 45.94], [3.78, 1.8, 45.64], [3.76, 5.64, 45.67], [1.78, 1.04, 44.82], [1.79, 4.86, 44.86], [2.35, 9.74, 44.56], [1.78, 7.04, 44.18], [3.07, 3.21, 43.92], [3.74, 8.13, 43.74], [1.75, 11.25, 42.92], [3.75, 0.91, 42.48], [1.08, 4.76, 42.73], [0.37, 9.64, 42.09], [3.78, 3.09, 41.79], [3.76, 6.93, 41.82], [1.78, 2.33, 40.97], [1.79, 6.15, 41.01], [2.35, 11.03, 40.71], [1.78, 8.33, 40.33], [3.07, 4.5, 40.07], [3.74, 9.43, 39.89], [1.43, 0.93, 39.12], [3.36, 2.05, 38.8], [1.26, 5.85, 38.81], [0.11, 10.8, 37.89], [3.96, 4.13, 38.02], [0.31, 8.18, 38.09], [1.93, 3.38, 37.0], [2.26, 7.43, 37.4], [2.09, 0.75, 36.98], [3.16, 5.54, 36.41], [1.74, 9.45, 36.34], [3.73, 10.28, 35.68], [2.0, 2.13, 35.08], [1.2, 6.89, 35.59], [0.02, 3.49, 35.2], [0.08, 1.02, 35.47], [0.01, 5.68, 34.27], [1.98, 4.59, 34.13]], "relaxed_positions_A": [[0.0, 1.04, 7.58], [1.98, 2.41, 8.27], [0.0, 3.89, 7.95], [0.0, 5.46, 8.85], [1.98, 11.38, 9.23], [0.0, 1.75, 10.26], [0.0, 4.61, 10.8], [0.01, 2.88, 11.71], [1.99, 0.02, 11.86], [1.98, 2.99, 11.95], [0.0, 1.42, 13.05], [0.0, 4.28, 13.47], [1.98, 0.14, 14.57], [1.98, 2.87, 14.64], [0.0, 0.01, 14.82], [0.0, 1.74, 15.73], [0.0, 4.56, 16.24], [1.98, 2.88, 17.29], [0.0, 2.69, 17.59], [0.0, 1.18, 18.6], [1.98, 5.35, 18.76], [3.96, 3.9, 19.0], [1.98, 1.04, 20.85], [0.0, 2.5, 21.09], [1.98, 4.04, 21.25], [1.98, 5.55, 22.26], [0.0, 0.03, 22.56], [1.98, 1.7, 23.61], [1.98, 4.6, 24.12], [1.98, 2.86, 25.03], [3.96, 0.02, 25.21], [0.0, 3.0, 25.29], [1.98, 1.42, 26.38], [1.98, 4.28, 26.8], [0.0, 0.14, 27.89], [0.0, 2.86, 27.97], [1.98, 11.43, 28.15], [1.99, 1.74, 29.07], [1.98, 4.59, 29.56], [0.0, 2.81, 30.62], [1.98, 2.57, 30.98], [1.98, 1.06, 31.95], [3.96, 5.36, 31.3], [2.0, 3.93, 32.24], [0.0, 6.76, 7.58], [1.98, 8.12, 8.27], [0.0, 9.6, 7.95], [0.0, 11.17, 8.85], [1.98, 5.67, 9.23], [0.0, 7.46, 10.26], [0.0, 10.32, 10.8], [0.01, 8.59, 11.71], [1.99, 5.73, 11.86], [1.98, 8.71, 11.95], [0.0, 7.14, 13.05], [0.0, 9.99, 13.47], [1.98, 5.86, 14.57], [1.98, 8.59, 14.64], [0.0, 5.72, 14.82], [0.0, 7.45, 15.73], [0.0, 10.27, 16.24], [1.98, 8.6, 17.29], [0.0, 8.4, 17.59], [0.0, 6.89, 18.6], [1.98, 11.07, 18.76], [3.96, 9.61, 19.0], [1.98, 6.76, 20.85], [0.0, 8.21, 21.09], [1.98, 9.75, 21.25], [1.98, 11.26, 22.26], [0.0, 5.74, 22.56], [1.98, 7.41, 23.61], [1.98, 10.31, 24.12], [1.98, 8.58, 25.03], [3.96, 5.73, 25.21], [0.0, 8.71, 25.29], [1.98, 7.14, 26.38], [1.98, 9.99, 26.8], [3.96, 5.86, 27.92], [3.96, 8.63, 28.02], [1.98, 5.76, 28.11], [1.98, 7.46, 29.05], [1.98, 10.25, 29.55], [3.96, 8.63, 30.66], [1.98, 8.43, 31.0], [1.98, 6.79, 31.74], [3.95, 10.97, 32.3], [1.97, 9.59, 32.43], [3.92, 1.95, 56.17], [1.95, 0.99, 56.47], [2.08, 5.64, 55.13], [1.95, 3.18, 55.43], [3.09, 11.22, 55.04], [3.94, 4.48, 55.55], [1.59, 7.73, 54.69], [3.56, 8.64, 54.17], [1.2, 1.09, 54.13], [0.15, 5.98, 53.6], [0.17, 10.68, 53.21], [3.91, 3.3, 53.6], [2.17, 9.98, 52.46], [1.98, 2.54, 52.55], [2.09, 7.28, 52.53], [3.22, 0.82, 51.71], [1.39, 4.6, 51.78], [3.44, 5.71, 51.43], [1.77, 8.68, 50.66], [3.76, 9.78, 50.23], [1.09, 2.2, 50.47], [0.39, 7.08, 49.84], [3.8, 0.53, 49.54], [3.77, 4.37, 49.57], [1.8, 11.2, 48.71], [1.81, 3.59, 48.75], [2.37, 8.46, 48.46], [3.09, 1.94, 47.82], [1.79, 5.77, 48.07], [3.75, 6.86, 47.63], [1.77, 9.97, 46.81], [1.09, 3.49, 46.62], [3.76, 11.07, 46.38], [0.39, 8.37, 45.99], [3.8, 1.82, 45.69], [3.77, 5.66, 45.72], [1.8, 1.06, 44.86], [1.81, 4.88, 44.9], [2.37, 9.76, 44.61], [1.79, 7.06, 44.22], [3.09, 3.23, 43.97], [3.75, 8.15, 43.78], [1.77, 11.26, 42.96], [3.76, 0.93, 42.53], [1.09, 4.78, 42.77], [0.39, 9.66, 42.14], [3.8, 3.11, 41.84], [3.77, 6.95, 41.87], [1.8, 2.35, 41.01], [1.81, 6.17, 41.05], [2.37, 11.05, 40.76], [1.79, 8.35, 40.37], [3.09, 4.52, 40.12], [3.75, 9.44, 39.93], [1.46, 0.96, 39.16], [3.39, 2.07, 38.82], [1.25, 5.88, 38.88], [0.14, 10.83, 37.97], [3.96, 4.16, 38.05], [0.29, 8.19, 38.14], [1.91, 3.37, 37.04], [2.24, 7.44, 37.43], [2.14, 0.73, 37.01], [3.14, 5.5, 36.4], [1.62, 9.43, 36.35], [3.62, 10.34, 35.78], [1.99, 2.19, 35.11], [1.23, 6.85, 35.62], [0.03, 3.53, 35.12], [0.12, 1.03, 35.48], [-0.01, 5.77, 34.26], [1.98, 4.69, 34.1]], "largest_force_eV_per_A": 0.018}, "notes_on_the_results": {"warnings": ["In the joined cell, through much of the slab of Cu₂S, some distances between neighbours have changed by about 0.4 Å beyond any strain, so it may no longer have the structure that is named."]}, "run_times": ["structure search with the learned potential PET-MAD and D3 (160 atoms): 360 s on 16 vCPUs (AMD EPYC).", "r²SCAN+rVV10 potentials and edges of a bulk crystal in our DFT code, 2 runs (12 to 22 atoms): 8 to 11 s each on 16 vCPUs (AMD EPYC, Intel Xeon).", "HSE06 band edges of a bulk crystal in our DFT code (22 atoms): 18 s on 60 vCPUs (AMD EPYC).", "HSE06 band edges of a bulk crystal in our DFT code (12 atoms): 13 s on 16 vCPUs (AMD EPYC).", "r²SCAN+rVV10 relaxation of a slab in our DFT code, 3 runs (72 to 160 atoms): 51 to 1,029 s each on 16 vCPUs (AMD EPYC, Intel Xeon).", "r²SCAN+rVV10 single point of a slab in our DFT code, 3 runs (72 to 160 atoms): 42 to 468 s each on 16 vCPUs (AMD EPYC, Intel Xeon)."]}